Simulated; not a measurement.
{"formula": "RbBa3SbO6", "space_group": "R-3c", "property": "band gap", "method": {"name": "HSE06, without phonons or spin–orbit coupling, but for the values that name the coupling", "program": "dft", "known_error": "In our tests on crystals other than halides to which it gave 4 to 6 eV, HSE06 missed 14 measured band gaps by 0.4 eV on average, nearly always too narrow, and 28 edges of absorption by as much, either way."}, "notes": ["The change that spin–orbit coupling makes to the gap is from HSE06 made self-consistent with it.", "Coordinates of k are in the reciprocal axes of the conventional cell."], "structure": {"cell": {"a": 10.171, "c": 13.217}, "sites": [["Rb", "6a", 0, 0, 0.25], ["Ba", "18e", 0.3572, 0, 0.25], ["Sb", "6b", 0, 0, 0], ["O", "36f", 0.0197, 0.1745, 0.4134]], "relaxed_in": "r²SCAN", "starting_structure": "a guess, made by putting other elements into another crystal's structure, and relaxing or resizing it with learned potentials"}, "values": {"band_gap_eV": 4.26, "gap_type": "indirect, but nearly direct", "valence_top_at": "zone-boundary point k = (0, 0.5, 1)", "conduction_bottom_at": "Γ", "least_direct_gap_eV": 4.28, "least_direct_gap_at": "Γ", "band_gap_with_spin_orbit_eV": 4.26, "gap_type_with_spin_orbit": "direct, or nearly so", "least_direct_gap_with_spin_orbit_eV": 4.26}, "ground_state": {"method": "r²SCAN", "program": "dft", "energy_above_hull_meV_per_atom": 0, "band_gap_eV": 3.27, "band_gap_with_spin_orbit_eV": 3.28, "magnetic_order": "none"}, "run_times": {"this_property": ["HSE06 single point with band energies, 2 runs (22 atoms, 3×3×3 k-mesh): 28 s (bands at 1 k-point) and 52 s (bands at 4 k-points) on 16 vCPUs (Intel Xeon).", "HSE06+SOC single point with band energies (22 atoms, 3×3×3 k-mesh, bands at 1 k-point): 2.9 min on 32 vCPUs (Intel Xeon).", "Together these used 1.9 vCPU-hours."]}}